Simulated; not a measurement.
{"material": "P-3m1 La₂O₃(0001) on Pa-3 MgTe₂(110)", "family": "junctions of semiconductors and insulators", "design": {"substrate": "MgTe2", "film": "La2O3", "fit": 1}, "method": "One abrupt interface between two stoichiometric slabs in vacuum, at 0 K, with the film strained to the substrate. Indices are on the axes of each space group's standard setting. Each crystal was relaxed beforehand in r²SCAN+rVV10 in VASP. The learned potential PET-MAD ranked its faces and endings, and with D3 chose the arrangement, and but for magnetic metals and some other magnets set the film's thinning and inner displacements and each slab's far face, which DFT holds as they are. r²SCAN+rVV10 in our DFT code (PAW, 480 eV, dipole correction) relaxed up to 6 Å on each side of the interface, and the same atoms of each slab alone, for up to three pairs of endings. The values are those of the pair with the highest work of separation less the cost of its two cuts, which is the potential's less what the bare slabs gain in DFT. Band edges are those of the unstrained bulk crystals in HSE06, plus any spin–orbit shift from r²SCAN in VASP, lined up by the atoms' potentials in each slab's middle, and followed to the interface along any field there.", "check_against_measurements": {"summary": "The valence offsets were compared with published measurements on 103 pairs, whatever face was measured, and the conduction offsets on 40, many of them derived from measured gaps. They were 0.91 and 0.93 eV off (root mean square). Half of the valence offsets were within 0.38 eV, but 19 missed by over 1 eV, and the worst by 3.9 eV. Sorted afterwards, those with a face that is said to be made neutral by a partly filled plane, or with a warning of a field, did no better than predicting no change, and those with a gap of over 6 eV were about 1.2 eV off. The work and the dipole are unchecked. About a fifth of the library was added after this comparison: most of its magnets, ordered alloys and semimetals, every crystal of over 24 atoms, and those with Pr, Nd or a noble gas.", "properties": {"valence offset": {"bar": "missed, with a mean error in a change of 0.92 eV, against a bar of 0.35 and 1.76 for predicting no change", "least_change_taken_as_resolved": "0.95 eV"}, "conduction offset": {"bar": "missed, with a mean error in a change of 0.70 eV, against a bar of 0.35 and 1.42 for predicting no change", "least_change_taken_as_resolved": "0.95 eV"}}}, "warnings": ["Nothing tests how far the two crystals would react in time, or whether this interface could be grown. Other faces, endings or oxygen contents can give very different values."], "caution": "Some of these results are doubtful; see the notes after them.", "substrate": {"formula": "MgTe2", "space_group": "Pa-3", "lattice_lengths_A": [7.043, 7.043, 7.043], "face": "(110)", "cells_in_the_ending": 1, "outer_planes_before_relaxing": "Te, Mg₂Te₂ at 1.1 Å, Te₂ at 2.4 Å (the cut goes through a plane of Te₂, and leaves it partly filled, with Te)", "on_the_relaxed_bare_face": "each element's outermost atom lies at a depth of 0.0 Å for Te and 1.5 Å for Mg", "hse06_gap_eV": 1.74, "r2scan_rvv10_gap_without_spin_orbit_coupling_eV": 1.33, "spin_orbit_coupling_included": true, "bare_ionisation_energy_eV": 5.43, "bare_electron_affinity_eV": 3.69}, "film": {"formula": "La2O3", "space_group": "P-3m1", "lattice_lengths_A": [3.924, 3.924, 6.077], "face": "(0001)", "cells_in_the_ending": 1, "outer_planes_before_relaxing": "O, La at 0.7 Å, O at 2.1 Å", "on_the_relaxed_bare_face": "each element's outermost atom lies at a depth of 0.0 Å for O and 0.6 Å for La", "note": "The lattice lengths are the unstrained crystal's, and the bare levels the strained film's.", "hse06_gap_eV": 5.27, "r2scan_rvv10_gap_without_spin_orbit_coupling_eV": 4.18, "spin_orbit_coupling_included": true, "bare_ionisation_energy_eV": 6.04, "bare_electron_affinity_eV": 0.77}, "fit": "10 cells of La₂O₃(0001) on 2 of MgTe₂(110), with [1-100] along [001], in 140.3 Å² and 258 atoms; the film is strained by +3.6% and +1.5% in the plane and −3.3% along its normal", "values": {"valence_offset_eV": -2.08, "conduction_offset_eV": 1.45, "work_of_separation_J_per_m2": 1.02, "shortest_distance_across_A": 1.88, "interface_dipole_eV": -1.47, "alignment": "straddling (type I), with the lower conduction edge in MgTe₂ and the higher valence edge in MgTe₂"}, "standard_errors": {}, "definitions": {"valence_offset_eV": "The film's valence edge less the substrate's.", "conduction_offset_eV": "The film's conduction edge less the substrate's.", "work_of_separation_J_per_m2": "The energy to part the interface into two relaxed slabs, with the film still strained.", "shortest_distance_across_A": "The shortest distance between an atom of the substrate and one of the film.", "interface_dipole_eV": "How far joining raises the film's levels against the substrate's, from where a common vacuum level puts them."}, "search": ["the learned potential PET-MAD, with D3's dispersion, relaxed 32 placings, and has a work of separation of 1.12 J/m² for this one", "MgTe₂ ends, before relaxing and in one cell of its face, in Te, Mg₂Te₂ at 1.1 Å, Te₂ at 2.4 Å (the cut goes through a plane of Te₂, and leaves it partly filled, with Te)", "La₂O₃ ends, before relaxing and in one cell of its face, in O, La at 0.7 Å, O at 2.1 Å"], "other_endings": [], "bonding": "shortest distance across 1.88 Å (O–Mg, the film's atom first); contacts within 1.17 times their covalent radii and 0.7 Å of both atoms' shortest: O–Mg 3.6 per nm² at 1.88–2.04 Å, La–Te 9.3 per nm² at 3.09–3.85 Å", "structure": {"cell_A": [[7.043, 0.0, 0.0], [0.0, 19.921, 0.0], [0.0, 0.0, 53.76]], "symbols": "Te Mg Mg Te Te Te Te Mg Mg Te Te Te Te Mg Mg Te Te Te Te Mg Mg Te Te Te Te Mg Mg Te Te Te Te Mg Mg Te Te Te Te Mg Mg Te Te Te Te Mg Mg Te Te Te Te Mg Mg Te Te Te Te Mg Mg Te Te Te Te Mg Mg Te Te Te Te Mg Mg Te Te Te Te Mg Mg Te Te Te Te Mg Mg Te Te Te Te Mg Mg Te Te Te Te Mg Mg Te Te Te Te Mg Mg Te Te Te Te Mg Mg Te Te Te O La O La O O La O La O O La O La O O La O La O O La O La O O La O La O O La O La O O La O La O O La O La O O La O La O O La O La O O La O La O O La O La O O La O La O O La O La O O La O La O O La O La O O La O La O O La O La O O La O La O O La O La O O La O La O O La O La O O La O La O O La O La O O La O La O O La O La O O La O La O O La O La O O La O La O", "substrate_atoms": 108, "positions_from_the_learned_potential_A": [[4.68, 4.92, 7.12], [6.94, 0.11, 8.76], [7.02, 5.01, 8.67], [2.59, 1.09, 8.28], [4.37, 8.89, 8.2], [2.85, 5.05, 9.23], [6.17, 2.6, 9.76], [3.57, 7.52, 10.7], [3.38, 2.48, 10.75], [6.23, 6.39, 10.96], [0.88, 8.56, 10.88], [0.77, 2.49, 12.01], [4.3, 0.02, 12.16], [0.0, 4.98, 13.31], [0.0, 0.0, 13.31], [2.72, 6.11, 13.31], [4.32, 3.85, 13.31], [2.72, 0.0, 14.43], [6.25, 7.47, 14.67], [3.52, 2.49, 15.8], [3.52, 7.47, 15.8], [6.25, 1.36, 15.8], [0.8, 3.62, 15.8], [0.8, 7.47, 16.92], [4.32, 4.98, 17.16], [0.0, 0.0, 18.29], [0.0, 4.98, 18.29], [2.72, 1.13, 18.29], [4.32, 8.83, 18.29], [2.72, 4.98, 19.41], [6.25, 2.49, 19.65], [3.52, 7.47, 20.78], [3.52, 2.49, 20.78], [6.25, 6.34, 20.78], [0.8, 8.6, 20.78], [0.8, 2.49, 21.9], [4.32, 0.0, 22.14], [0.0, 4.98, 23.27], [0.0, 0.0, 23.27], [2.72, 6.11, 23.27], [4.32, 3.85, 23.27], [2.73, 0.03, 24.41], [6.27, 7.49, 24.63], [3.56, 2.55, 25.71], [3.46, 7.46, 25.65], [6.34, 1.38, 25.76], [0.83, 3.68, 25.82], [0.79, 7.45, 26.93], [4.46, 5.06, 26.92], [0.61, 0.24, 28.01], [6.8, 4.99, 28.75], [3.29, 1.41, 28.38], [4.24, 8.71, 28.03], [2.83, 4.88, 29.11], [4.68, 14.88, 7.12], [6.94, 10.07, 8.76], [7.02, 14.97, 8.67], [2.59, 11.05, 8.28], [4.37, 18.85, 8.2], [2.85, 15.01, 9.23], [6.17, 12.56, 9.76], [3.57, 17.48, 10.7], [3.38, 12.44, 10.75], [6.23, 16.35, 10.96], [0.88, 18.52, 10.88], [0.77, 12.45, 12.01], [4.3, 9.98, 12.16], [0.0, 14.94, 13.31], [0.0, 9.96, 13.31], [2.72, 16.07, 13.31], [4.32, 13.81, 13.31], [2.72, 9.96, 14.43], [6.25, 17.43, 14.67], [3.52, 12.45, 15.8], [3.52, 17.43, 15.8], [6.25, 11.32, 15.8], [0.8, 13.58, 15.8], [0.8, 17.43, 16.92], [4.32, 14.94, 17.16], [0.0, 9.96, 18.29], [0.0, 14.94, 18.29], [2.72, 11.09, 18.29], [4.32, 18.79, 18.29], [2.72, 14.94, 19.41], [6.25, 12.45, 19.65], [3.52, 17.43, 20.78], [3.52, 12.45, 20.78], [6.25, 16.3, 20.78], [0.8, 18.56, 20.78], [0.8, 12.45, 21.9], [4.32, 9.96, 22.14], [0.0, 14.94, 23.27], [0.0, 9.96, 23.27], [2.72, 16.07, 23.27], [4.32, 13.81, 23.27], [2.7, 9.95, 24.37], [6.2, 17.46, 24.63], [3.51, 12.35, 25.76], [3.5, 17.48, 25.75], [6.25, 11.32, 25.83], [0.84, 13.56, 25.78], [0.77, 17.48, 26.9], [4.43, 14.88, 26.79], [6.86, 9.92, 28.26], [7.02, 14.93, 28.19], [2.8, 11.05, 28.38], [3.71, 18.53, 28.57], [2.96, 15.04, 29.05], [1.65, 14.42, 46.64], [2.85, 16.41, 46.07], [3.96, 14.43, 44.58], [1.57, 14.42, 43.16], [2.77, 16.41, 42.52], [1.57, 14.42, 40.76], [2.76, 16.41, 40.14], [3.92, 14.42, 38.71], [1.55, 14.42, 37.28], [2.75, 16.41, 36.66], [1.6, 14.32, 34.72], [2.7, 16.34, 34.2], [4.36, 14.31, 32.68], [1.24, 14.28, 31.52], [2.81, 16.76, 31.91], [1.65, 18.4, 46.64], [2.85, 0.47, 46.07], [3.96, 18.41, 44.58], [1.57, 18.4, 43.16], [2.77, 0.48, 42.52], [1.57, 18.4, 40.76], [2.76, 0.48, 40.14], [3.92, 18.4, 38.71], [1.55, 18.41, 37.28], [2.75, 0.48, 36.66], [1.58, 18.44, 34.62], [2.77, 0.61, 34.16], [5.91, 18.39, 31.88], [1.37, 18.56, 31.22], [2.91, 0.13, 31.82], [5.17, 16.41, 46.64], [6.37, 18.4, 46.07], [0.43, 16.42, 44.58], [5.1, 16.41, 43.16], [6.29, 18.41, 42.52], [5.09, 16.41, 40.76], [6.28, 18.4, 40.14], [0.4, 16.41, 38.71], [5.08, 16.41, 37.28], [6.27, 18.41, 36.66], [4.99, 16.5, 34.81], [6.28, 18.4, 34.24], [0.04, 15.89, 32.68], [5.06, 16.2, 31.34], [0.26, 0.25, 29.87], [1.65, 2.47, 46.64], [2.85, 4.46, 46.07], [3.96, 2.47, 44.58], [1.57, 2.47, 43.16], [2.77, 4.46, 42.52], [1.57, 2.47, 40.76], [2.76, 4.46, 40.14], [3.92, 2.47, 38.71], [1.55, 2.47, 37.28], [2.75, 4.46, 36.66], [1.65, 2.52, 34.84], [2.78, 4.5, 34.21], [4.59, 2.44, 32.56], [1.34, 2.39, 30.99], [2.45, 4.36, 31.8], [5.17, 0.47, 46.64], [6.37, 2.47, 46.07], [0.43, 0.48, 44.58], [5.1, 0.48, 43.16], [6.29, 2.47, 42.52], [5.09, 0.48, 40.76], [6.28, 2.47, 40.14], [0.4, 0.47, 38.71], [5.08, 0.48, 37.28], [6.27, 2.47, 36.66], [5.04, 0.39, 34.81], [6.29, 2.54, 34.22], [0.23, 1.02, 32.6], [5.24, 0.6, 31.16], [6.61, 3.42, 29.99], [1.65, 6.45, 46.64], [2.85, 8.44, 46.07], [3.96, 6.46, 44.58], [1.57, 6.45, 43.16], [2.77, 8.45, 42.52], [1.57, 6.45, 40.76], [2.76, 8.44, 40.14], [3.92, 6.45, 38.71], [1.55, 6.45, 37.28], [2.75, 8.44, 36.66], [1.62, 6.51, 34.7], [2.89, 8.4, 34.16], [4.31, 6.56, 32.8], [1.26, 6.44, 31.53], [2.58, 8.44, 31.55], [5.17, 4.46, 46.64], [6.37, 6.45, 46.07], [0.43, 4.47, 44.58], [5.1, 4.46, 43.16], [6.29, 6.45, 42.52], [5.09, 4.46, 40.76], [6.28, 6.45, 40.14], [0.4, 4.46, 38.71], [5.08, 4.46, 37.28], [6.27, 6.45, 36.66], [4.98, 4.46, 34.95], [6.19, 6.47, 34.29], [6.93, 4.7, 32.85], [5.02, 4.51, 31.44], [6.39, 6.33, 30.24], [1.65, 10.43, 46.64], [2.85, 12.43, 46.07], [3.96, 10.44, 44.58], [1.57, 10.44, 43.16], [2.77, 12.43, 42.52], [1.57, 10.44, 40.76], [2.76, 12.43, 40.14], [3.92, 10.44, 38.71], [1.55, 10.44, 37.28], [2.75, 12.43, 36.66], [1.63, 10.42, 34.49], [2.89, 12.41, 34.18], [4.54, 10.41, 32.57], [1.32, 10.36, 31.45], [2.57, 12.31, 31.75], [5.17, 8.44, 46.64], [6.37, 10.43, 46.07], [0.43, 8.45, 44.58], [5.1, 8.44, 43.16], [6.29, 10.44, 42.52], [5.09, 8.44, 40.76], [6.28, 10.44, 40.14], [0.4, 8.44, 38.71], [5.08, 8.44, 37.28], [6.27, 10.44, 36.66], [5.04, 8.52, 34.96], [6.24, 10.4, 34.22], [6.96, 8.38, 32.59], [5.01, 8.35, 31.22], [6.47, 10.36, 30.12], [5.17, 12.43, 46.64], [6.37, 14.42, 46.07], [0.43, 12.43, 44.58], [5.1, 12.43, 43.16], [6.29, 14.42, 42.52], [5.09, 12.43, 40.76], [6.28, 14.42, 40.14], [0.4, 12.43, 38.71], [5.08, 12.43, 37.28], [6.27, 14.42, 36.66], [5.06, 12.35, 34.95], [6.17, 14.36, 34.26], [6.88, 12.5, 32.48], [4.92, 12.28, 31.17], [6.53, 14.59, 30.03]], "relaxed_positions_A": [[4.68, 4.92, 7.12], [6.94, 0.11, 8.76], [7.02, 5.01, 8.67], [2.59, 1.09, 8.28], [4.37, 8.89, 8.2], [2.85, 5.05, 9.23], [6.17, 2.6, 9.76], [3.57, 7.52, 10.7], [3.38, 2.48, 10.75], [6.23, 6.39, 10.96], [0.88, 8.56, 10.88], [0.77, 2.49, 12.01], [4.3, 0.02, 12.16], [0.0, 4.98, 13.31], [0.0, 0.0, 13.31], [2.72, 6.11, 13.31], [4.32, 3.85, 13.31], [2.72, 0.0, 14.43], [6.25, 7.47, 14.67], [3.52, 2.49, 15.8], [3.52, 7.47, 15.8], [6.25, 1.36, 15.8], [0.8, 3.62, 15.8], [0.8, 7.47, 16.92], [4.32, 4.98, 17.16], [0.0, 0.0, 18.29], [0.0, 4.98, 18.29], [2.72, 1.13, 18.29], [4.32, 8.83, 18.29], [2.72, 4.98, 19.41], [6.25, 2.49, 19.65], [3.52, 7.47, 20.78], [3.52, 2.49, 20.78], [6.25, 6.34, 20.78], [0.8, 8.6, 20.78], [0.8, 2.49, 21.9], [4.32, 0.0, 22.14], [0.0, 4.98, 23.27], [0.0, 0.0, 23.27], [2.72, 6.11, 23.27], [4.32, 3.85, 23.27], [2.73, 0.02, 24.4], [6.28, 7.5, 24.64], [3.55, 2.54, 25.72], [3.46, 7.46, 25.66], [6.33, 1.39, 25.76], [0.83, 3.67, 25.8], [0.79, 7.45, 26.94], [4.48, 5.05, 26.93], [0.55, 0.26, 28.06], [6.77, 5.02, 28.83], [3.24, 1.41, 28.42], [4.23, 8.69, 28.06], [2.82, 4.85, 29.08], [4.68, 14.88, 7.12], [6.94, 10.07, 8.76], [7.02, 14.97, 8.67], [2.59, 11.05, 8.28], [4.37, 18.85, 8.2], [2.85, 15.01, 9.23], [6.17, 12.56, 9.76], [3.57, 17.48, 10.7], [3.38, 12.44, 10.75], [6.23, 16.35, 10.96], [0.88, 18.52, 10.88], [0.77, 12.45, 12.01], [4.3, 9.98, 12.16], [0.0, 14.94, 13.31], [0.0, 9.96, 13.31], [2.72, 16.07, 13.31], [4.32, 13.81, 13.31], [2.72, 9.96, 14.43], [6.25, 17.43, 14.67], [3.52, 12.45, 15.8], [3.52, 17.43, 15.8], [6.25, 11.32, 15.8], [0.8, 13.58, 15.8], [0.8, 17.43, 16.92], [4.32, 14.94, 17.16], [0.0, 9.96, 18.29], [0.0, 14.94, 18.29], [2.72, 11.09, 18.29], [4.32, 18.79, 18.29], [2.72, 14.94, 19.41], [6.25, 12.45, 19.65], [3.52, 17.43, 20.78], [3.52, 12.45, 20.78], [6.25, 16.3, 20.78], [0.8, 18.56, 20.78], [0.8, 12.45, 21.9], [4.32, 9.96, 22.14], [0.0, 14.94, 23.27], [0.0, 9.96, 23.27], [2.72, 16.07, 23.27], [4.32, 13.81, 23.27], [2.7, 9.96, 24.38], [6.22, 17.46, 24.68], [3.53, 12.37, 25.77], [3.51, 17.48, 25.78], [6.27, 11.32, 25.83], [0.84, 13.56, 25.77], [0.79, 17.47, 26.96], [4.47, 14.91, 26.84], [6.83, 9.94, 28.3], [7.03, 14.85, 28.27], [2.86, 11.07, 28.43], [3.77, 18.55, 28.57], [2.94, 14.83, 29.05], [1.64, 14.42, 46.7], [2.84, 16.42, 46.14], [3.95, 14.43, 44.65], [1.56, 14.43, 43.22], [2.76, 16.42, 42.59], [1.56, 14.43, 40.83], [2.75, 16.42, 40.21], [3.91, 14.43, 38.78], [1.54, 14.43, 37.34], [2.74, 16.42, 36.73], [1.59, 14.33, 34.78], [2.71, 16.34, 34.26], [4.31, 14.36, 32.76], [1.27, 14.32, 31.6], [2.78, 16.75, 31.94], [1.64, 18.41, 46.7], [2.84, 0.48, 46.14], [3.95, 18.42, 44.65], [1.56, 18.41, 43.22], [2.76, 0.48, 42.59], [1.56, 18.41, 40.83], [2.75, 0.48, 40.21], [3.91, 18.41, 38.78], [1.54, 18.41, 37.34], [2.74, 0.48, 36.73], [1.58, 18.43, 34.69], [2.75, 0.61, 34.22], [5.88, 18.38, 31.91], [1.35, 18.56, 31.27], [2.91, 0.11, 31.88], [5.16, 16.42, 46.7], [6.36, 18.41, 46.14], [0.42, 16.42, 44.65], [5.09, 16.42, 43.22], [6.28, 18.41, 42.59], [5.08, 16.42, 40.83], [6.27, 18.41, 40.21], [0.39, 16.42, 38.78], [5.07, 16.42, 37.34], [6.26, 18.41, 36.73], [4.99, 16.51, 34.89], [6.28, 18.42, 34.28], [0.03, 15.94, 32.73], [5.02, 16.21, 31.36], [0.25, 0.26, 29.92], [1.64, 2.47, 46.7], [2.84, 4.46, 46.14], [3.95, 2.48, 44.65], [1.56, 2.47, 43.22], [2.76, 4.47, 42.59], [1.56, 2.47, 40.83], [2.75, 4.47, 40.21], [3.91, 2.47, 38.78], [1.54, 2.47, 37.34], [2.74, 4.47, 36.73], [1.64, 2.53, 34.9], [2.76, 4.5, 34.28], [4.56, 2.44, 32.62], [1.32, 2.4, 31.09], [2.46, 4.35, 31.86], [5.16, 0.48, 46.7], [6.36, 2.47, 46.14], [0.42, 0.49, 44.65], [5.09, 0.48, 43.22], [6.28, 2.48, 42.59], [5.08, 0.48, 40.83], [6.27, 2.47, 40.21], [0.39, 0.48, 38.78], [5.07, 0.48, 37.34], [6.26, 2.47, 36.73], [5.03, 0.39, 34.88], [6.28, 2.53, 34.28], [0.24, 0.94, 32.7], [5.22, 0.59, 31.22], [6.62, 3.44, 30.05], [1.64, 6.46, 46.7], [2.84, 8.45, 46.14], [3.95, 6.46, 44.65], [1.56, 6.46, 43.22], [2.76, 8.45, 42.59], [1.56, 6.46, 40.83], [2.75, 8.45, 40.21], [3.91, 6.46, 38.78], [1.54, 6.46, 37.34], [2.74, 8.45, 36.73], [1.61, 6.51, 34.77], [2.87, 8.41, 34.22], [4.29, 6.55, 32.84], [1.29, 6.44, 31.57], [2.59, 8.44, 31.58], [5.16, 4.46, 46.7], [6.36, 6.46, 46.14], [0.42, 4.47, 44.65], [5.09, 4.47, 43.22], [6.28, 6.46, 42.59], [5.08, 4.47, 40.83], [6.27, 6.46, 40.21], [0.39, 4.46, 38.78], [5.07, 4.47, 37.34], [6.26, 6.46, 36.73], [4.98, 4.47, 35.01], [6.19, 6.47, 34.35], [6.94, 4.65, 32.92], [5.0, 4.52, 31.5], [6.39, 6.35, 30.32], [1.64, 10.44, 46.7], [2.84, 12.43, 46.14], [3.95, 10.45, 44.65], [1.56, 10.44, 43.22], [2.76, 12.44, 42.59], [1.56, 10.44, 40.83], [2.75, 12.43, 40.21], [3.91, 10.44, 38.78], [1.54, 10.44, 37.34], [2.74, 12.43, 36.73], [1.63, 10.43, 34.58], [2.88, 12.41, 34.24], [4.52, 10.43, 32.62], [1.35, 10.38, 31.48], [2.57, 12.34, 31.78], [5.16, 8.45, 46.7], [6.36, 10.44, 46.14], [0.42, 8.46, 44.65], [5.09, 8.45, 43.22], [6.28, 10.44, 42.59], [5.08, 8.45, 40.83], [6.27, 10.44, 40.21], [0.39, 8.45, 38.78], [5.07, 8.45, 37.34], [6.26, 10.44, 36.73], [5.03, 8.51, 35.02], [6.23, 10.41, 34.28], [6.97, 8.39, 32.67], [5.02, 8.37, 31.28], [6.48, 10.38, 30.17], [5.16, 12.43, 46.7], [6.36, 14.42, 46.14], [0.42, 12.44, 44.65], [5.09, 12.43, 43.22], [6.28, 14.43, 42.59], [5.08, 12.43, 40.83], [6.27, 14.43, 40.21], [0.39, 12.43, 38.78], [5.07, 12.43, 37.34], [6.26, 14.43, 36.73], [5.05, 12.37, 35.02], [6.16, 14.37, 34.32], [6.88, 12.52, 32.57], [4.95, 12.33, 31.21], [6.49, 14.53, 30.11]], "largest_force_eV_per_A": 0.064}, "notes_on_the_results": {"warnings": ["MgTe₂'s bare levels, and so the dipole, are those of its partly filled plane, and may be far from a real surface's. So may the line-up, where the crystals hardly bond.", "The joined cell has rearranged, moving an atom of O in La₂O₃ by 2.2 Å, and another search could end elsewhere."]}, "run_times": ["structure search with the learned potential PET-MAD and D3 (258 atoms): 775 s on 16 vCPUs (AMD EPYC).", "r²SCAN+rVV10 potentials and edges of a bulk crystal in our DFT code, 2 runs (5 to 12 atoms): 6 s each on 16 vCPUs (AMD EPYC).", "HSE06 band edges of a bulk crystal in our DFT code, 2 runs (5 to 12 atoms): 7 to 18 s each on 16 vCPUs (AMD EPYC).", "r²SCAN+rVV10 relaxation of a slab in our DFT code, 3 runs (108 to 258 atoms): 169 to 3,857 s each on 16 vCPUs (AMD EPYC, Intel Xeon).", "r²SCAN+rVV10 single point of a slab in our DFT code (258 atoms): 641 s on 60 vCPUs (Intel Xeon).", "r²SCAN+rVV10 single point of a slab in our DFT code, 2 runs (108 to 150 atoms): 215 to 285 s each on 16 vCPUs (Intel Xeon)."]}